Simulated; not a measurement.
{"material": "P6/mmm TaB₂(10-11) on Cmce LaOS(201)", "family": "metals on semiconductors and insulators", "design": {"substrate": "LaOS", "film": "TaB2", "fit": 1}, "method": "One abrupt interface between two stoichiometric slabs in vacuum, at 0 K, with the film strained to the substrate. Indices are on the axes of each space group's standard setting. Each crystal was relaxed beforehand in r²SCAN+rVV10 in VASP. The learned potential PET-MAD ranked its faces and endings, and with D3 chose the arrangement, and but for magnetic metals and some other magnets set the film's thinning and inner displacements and each slab's far face, which DFT holds as they are. r²SCAN+rVV10 in our DFT code (PAW, 480 eV, dipole correction) relaxed up to 6 Å on each side of the interface, and the same atoms of each slab alone, for up to three pairs of endings. The values are those of the pair with the highest work of separation less the cost of its two cuts, which is the potential's less what the bare slabs gain in DFT. Band edges are those of the unstrained bulk crystals in HSE06, plus any spin–orbit shift from r²SCAN in VASP, lined up by the atoms' potentials in each slab's middle, and followed to the interface along any field there.", "check_against_measurements": {"summary": "The barriers were compared with published measurements on 249 pairs, whatever face was measured and with a pair's two barriers related by its measured gap, and were 0.45 eV off for electrons and 0.53 for holes (root mean square), with the largest misses on wide gaps. Their differences between two substrates under one metal beat predicting none, though for electrons only narrowly without the gaps of over 5 eV, but those between two metals on one substrate didn't: they were 0.44 eV off against 0.38, though 70% of those measured at 0.2 eV or more had the right sign. The works were compared with those of 62 pairs, mostly from liquid drops on ceramics or glass and then raised by 28% (the median by which the solid metals' calculated surface energies exceed their liquids' measured surface tensions), and were 0.76 J/m² too high on average, most of all on nitrides, SiC and diamond, and their differences were worse than predicting none (1.04 against 0.54 J/m²). The dipole is unchecked. Where two metals' barriers were calculated to differ by 0.65 eV or more, the measured difference was typically a third of that, so a ranking of metals is the calculation's, and may not hold in real contacts. The 25 electron barriers that were calculated at 0.6 eV or less, with 1.5 eV or more for holes, were 0.5 eV too low on average. About a fifth of the library was added after this comparison: most of its magnets, ordered alloys and semimetals, every crystal of over 24 atoms, and those with Pr, Nd or a noble gas. Eleven electron barriers with those metals, seven of them Cr's, were then 0.77 eV off, or 0.43 without Cr on BN, which was 2.2 eV too low. Three more were stopped unfinished.", "properties": {"electron barrier": {"bar": "missed, with an error in a change of substrate of 0.63 eV, against a bar of 0.40 and 1.31 for predicting no change", "least_change_taken_as_resolved": "0.65 eV"}, "hole barrier": {"bar": "missed, with an error in a change of substrate of 0.80 eV, against a bar of 0.40 and 1.71 for predicting no change", "least_change_taken_as_resolved": "0.8 eV"}}, "failed": {"a barrier's change between two metals on one substrate": "an error of 0.44 eV, against a bar of 0.40 and 0.38 for predicting no change", "work of separation": "an error in a change of 1.04 J/m², against a bar of 0.45 and 0.54 for predicting no change"}}, "known_limit": "Against measurements of liquid metals on crystals with a gap, this method's works of separation did worse than predicting no change. They are those of ideal, clean faces, and can be many times the measured ones, above all on diamond, SiC and nitrides. Our DFT code often warns that a k-mesh, which is shifted off Γ, lacks the crystal's symmetry. For 107 bulk crystals with that warning, the HSE06 gaps were within 0.1 eV of VASP's. Its effect on the slabs is untested.", "warnings": ["Nothing tests how far the two crystals would react in time, or whether this interface could be grown. Other faces, endings or oxygen contents can give very different values."], "caution": "Some of these results are doubtful; see the notes after them.", "substrate": {"formula": "LaOS", "space_group": "Cmce", "lattice_lengths_A": [13.189, 5.927, 5.923], "face": "(201)", "cells_in_the_ending": 1, "outer_planes_before_relaxing": "O, LaS at 0.4 Å, LaS at 1.8 Å, O₂ at 2.2 Å (the cut goes through a plane of O₂, and leaves it partly filled, with O)", "on_the_relaxed_bare_face": "each element's outermost atom lies at a depth of 0.0 Å for S, 0.1 Å for O and 0.4 Å for La", "hse06_gap_eV": 2.51, "r2scan_rvv10_gap_without_spin_orbit_coupling_eV": 1.82, "spin_orbit_coupling_included": true, "bare_ionisation_energy_eV": 4.65, "bare_electron_affinity_eV": 2.14}, "film": {"formula": "TaB2", "space_group": "P6/mmm", "lattice_lengths_A": [3.082, 3.082, 3.31], "face": "(10-11)", "cells_in_the_ending": 1, "outer_planes_before_relaxing": "B, Ta at 0.3 Å, B at 0.7 Å, B at 2.1 Å", "on_the_relaxed_bare_face": "each element's outermost atom lies at a depth of 0.0 Å for B and 0.4 Å for Ta", "note": "The lattice lengths are the unstrained crystal's, and the bare levels the strained film's.", "bare_work_function_eV": 4.5}, "fit": "4 cells of TaB₂(10-11) on 1 of LaOS(201), with [1-210] along [010], in 52.5 Å² and 126 atoms; the film is strained by +4.2% and −3.8% in the plane and +0.5% along its normal", "values": {"electron_barrier_eV": 1.56, "hole_barrier_eV": 0.96, "work_of_separation_J_per_m2": 1.71, "shortest_distance_across_A": 1.88, "interface_dipole_eV": 0.8}, "standard_errors": {}, "definitions": {"electron_barrier_eV": "The substrate's conduction edge less the Fermi level.", "hole_barrier_eV": "The Fermi level less the substrate's valence edge.", "work_of_separation_J_per_m2": "The energy to part the interface into two relaxed slabs, with the film still strained.", "shortest_distance_across_A": "The shortest distance between an atom of the substrate and one of the film.", "interface_dipole_eV": "How far joining raises the film's levels against the substrate's, from where a common vacuum level puts them."}, "search": ["the learned potential PET-MAD, with D3's dispersion, relaxed 32 placings, and has a work of separation of 1.85 J/m² for this one", "LaOS ends, before relaxing and in one cell of its face, in O, LaS at 0.4 Å, LaS at 1.8 Å, O₂ at 2.2 Å (the cut goes through a plane of O₂, and leaves it partly filled, with O)", "TaB₂ ends, before relaxing and in one cell of its face, in B, Ta at 0.3 Å, B at 0.7 Å, B at 2.1 Å"], "other_endings": [], "bonding": "shortest distance across 1.88 Å (Ta–O, the film's atom first); contacts within 1.17 times their covalent radii and 0.7 Å of both atoms' shortest: Ta–O 1.9 per nm² at 1.88 Å, B–S 1.9 per nm² at 1.90 Å, Ta–S 3.8 per nm² at 2.51–2.52 Å, B–La 3.8 per nm² at 2.70–3.20 Å", "structure": {"cell_A": [[5.927, 0.0, 0.0], [-2.964, 8.864, 0.0], [0.0, 0.0, 46.08]], "symbols": "O La S S La O O La S S La O O La S S La O O La S S La O O La S S La O O La S S La O O La S S La O O La S S La O O La S S La O B Ta B B Ta B B Ta B B Ta B B Ta B B Ta B B Ta B B Ta B B Ta B B Ta B B Ta B B Ta B B Ta B B Ta B B Ta B B Ta B B Ta B B Ta B B Ta B B Ta B B Ta B B Ta B B Ta B B Ta B", "substrate_atoms": 54, "positions_from_the_learned_potential_A": [[1.78, 4.88, 6.71], [0.29, 3.35, 7.11], [4.67, 0.84, 6.61], [0.14, 0.54, 8.14], [2.88, 5.38, 8.49], [1.63, 3.46, 9.0], [4.57, 3.62, 8.73], [3.19, 1.59, 9.16], [0.79, 7.49, 9.37], [-0.76, 6.52, 10.45], [0.09, 3.4, 10.77], [1.58, 1.47, 11.0], [4.52, 1.61, 11.09], [2.97, 8.54, 11.36], [2.23, 5.52, 11.57], [3.7, 4.49, 12.68], [2.96, 1.43, 12.92], [-1.51, 8.43, 13.23], [1.45, 8.43, 13.23], [-0.0, 6.57, 13.55], [0.74, 3.5, 13.79], [-0.74, 2.51, 14.89], [2.96, 8.31, 15.12], [-1.45, 6.45, 15.44], [1.51, 6.45, 15.44], [2.96, 4.59, 15.75], [2.22, 1.52, 15.99], [3.7, 0.53, 17.09], [-0.0, 6.34, 17.33], [4.41, 4.47, 17.64], [1.45, 4.47, 17.64], [-0.0, 2.61, 17.96], [-2.22, 8.41, 18.19], [2.22, 7.42, 19.29], [2.96, 4.36, 19.53], [4.48, 2.49, 19.84], [1.51, 2.49, 19.84], [2.96, 0.63, 20.16], [-0.74, 6.43, 20.4], [0.73, 5.45, 21.55], [0.02, 2.37, 21.76], [4.38, 0.45, 22.03], [1.47, 0.51, 21.98], [2.98, 7.52, 22.34], [3.75, 4.45, 22.68], [2.17, 3.48, 23.72], [2.99, 0.57, 23.87], [1.53, 7.27, 24.43], [-1.36, 7.47, 24.16], [-0.02, 5.56, 24.58], [-0.19, 1.54, 24.76], [2.29, 2.45, 26.98], [3.13, 7.89, 25.96], [-1.02, 6.12, 26.6], [-0.7, 4.06, 39.47], [0.78, 5.87, 39.07], [0.78, 3.38, 39.06], [0.78, 2.26, 37.43], [-0.7, 4.14, 37.08], [5.23, 1.65, 36.74], [0.78, 4.93, 35.36], [0.78, 2.42, 35.01], [-0.7, 4.36, 34.66], [-0.7, 3.21, 33.27], [0.78, 5.15, 32.92], [0.79, 2.64, 32.58], [-0.7, 5.94, 31.15], [-0.7, 3.39, 30.88], [0.76, 5.34, 30.46], [0.75, 4.24, 28.96], [-0.73, 6.17, 28.47], [-0.7, 3.53, 28.49], [2.27, 4.06, 39.47], [3.75, 5.87, 39.07], [3.75, 3.38, 39.06], [3.75, 2.26, 37.43], [2.27, 4.14, 37.08], [2.26, 1.65, 36.74], [3.75, 4.93, 35.36], [3.75, 2.42, 35.01], [2.26, 4.36, 34.66], [2.26, 3.21, 33.27], [3.75, 5.15, 32.91], [3.74, 2.65, 32.58], [2.26, 5.93, 31.18], [2.26, 3.44, 30.82], [3.77, 5.35, 30.46], [3.77, 4.24, 28.99], [2.24, 6.16, 28.89], [2.27, 3.72, 28.36], [-2.18, 8.49, 39.47], [2.27, 1.44, 39.07], [-0.7, 7.82, 39.06], [-0.7, 6.69, 37.43], [-2.18, 8.57, 37.08], [3.75, 6.09, 36.74], [2.26, 0.49, 35.36], [-0.7, 6.85, 35.01], [-2.18, 8.8, 34.66], [-2.18, 7.64, 33.27], [2.27, 0.71, 32.92], [-0.7, 7.07, 32.57], [0.79, 1.49, 31.19], [-2.18, 7.88, 30.85], [2.27, 0.91, 30.49], [-0.69, 8.63, 28.96], [0.77, 1.71, 28.84], [-2.19, 8.04, 28.55], [0.79, 8.49, 39.47], [5.23, 1.44, 39.07], [2.27, 7.82, 39.06], [2.26, 6.69, 37.43], [0.78, 8.57, 37.08], [0.78, 6.09, 36.74], [5.23, 0.49, 35.36], [2.26, 6.85, 35.01], [0.78, 8.8, 34.66], [0.78, 7.64, 33.27], [5.23, 0.73, 32.93], [2.26, 7.07, 32.57], [3.74, 1.5, 31.19], [0.78, 7.88, 30.84], [5.23, 0.89, 30.53], [2.26, 8.67, 28.92], [3.77, 1.7, 28.86], [0.8, 8.02, 28.42]], "relaxed_positions_A": [[1.78, 4.88, 6.71], [0.29, 3.35, 7.11], [4.67, 0.84, 6.61], [0.14, 0.54, 8.14], [2.88, 5.38, 8.49], [1.63, 3.46, 9.0], [4.57, 3.62, 8.73], [3.19, 1.59, 9.16], [0.79, 7.49, 9.37], [-0.76, 6.52, 10.45], [0.09, 3.4, 10.77], [1.58, 1.47, 11.0], [4.52, 1.61, 11.09], [2.97, 8.54, 11.36], [2.23, 5.52, 11.57], [3.7, 4.49, 12.68], [2.96, 1.43, 12.92], [-1.51, 8.43, 13.23], [1.45, 8.43, 13.23], [0.0, 6.57, 13.55], [0.74, 3.5, 13.79], [-0.74, 2.51, 14.89], [2.96, 8.31, 15.12], [-1.45, 6.45, 15.44], [1.51, 6.45, 15.44], [2.96, 4.59, 15.75], [2.22, 1.52, 15.99], [3.7, 0.53, 17.09], [0.0, 6.34, 17.33], [4.41, 4.47, 17.64], [1.45, 4.47, 17.64], [0.0, 2.61, 17.96], [-2.22, 8.41, 18.19], [2.22, 7.42, 19.29], [2.96, 4.36, 19.53], [4.48, 2.49, 19.84], [1.51, 2.49, 19.84], [2.96, 0.63, 20.16], [-0.74, 6.43, 20.4], [0.72, 5.46, 21.55], [0.02, 2.38, 21.77], [4.37, 0.47, 22.03], [1.48, 0.51, 21.99], [2.98, 7.55, 22.37], [3.75, 4.48, 22.69], [2.18, 3.52, 23.74], [2.98, 0.59, 23.88], [1.51, 7.31, 24.44], [-1.37, 7.49, 24.2], [-0.03, 5.59, 24.59], [-0.18, 1.58, 24.71], [2.25, 2.35, 27.04], [3.1, 7.93, 25.99], [-1.02, 6.08, 26.63], [-0.71, 4.02, 39.55], [0.77, 5.83, 39.16], [0.77, 3.34, 39.14], [0.77, 2.22, 37.51], [-0.71, 4.1, 37.17], [5.21, 1.61, 36.83], [0.77, 4.89, 35.44], [0.77, 2.38, 35.09], [-0.72, 4.32, 34.75], [-0.72, 3.16, 33.35], [0.77, 5.1, 33.01], [0.77, 2.6, 32.66], [-0.72, 5.87, 31.23], [-0.72, 3.33, 30.97], [0.73, 5.27, 30.55], [0.72, 4.19, 29.02], [-0.77, 6.1, 28.49], [-0.73, 3.49, 28.57], [2.25, 4.02, 39.55], [3.73, 5.83, 39.16], [3.73, 3.34, 39.14], [3.73, 2.22, 37.51], [2.25, 4.1, 37.17], [2.25, 1.61, 36.83], [3.73, 4.89, 35.44], [3.73, 2.38, 35.09], [2.25, 4.32, 34.75], [2.25, 3.16, 33.35], [3.73, 5.1, 33.01], [3.72, 2.6, 32.66], [2.24, 5.87, 31.25], [2.24, 3.39, 30.89], [3.74, 5.27, 30.55], [3.74, 4.19, 29.05], [2.21, 6.09, 28.97], [2.24, 3.66, 28.41], [-2.19, 8.45, 39.55], [2.25, 1.4, 39.16], [-0.71, 7.78, 39.14], [-0.72, 6.65, 37.51], [-2.2, 8.53, 37.17], [3.73, 6.05, 36.83], [2.25, 0.45, 35.44], [-0.72, 6.81, 35.09], [-2.2, 8.76, 34.75], [-2.2, 7.6, 33.35], [2.24, 0.68, 33.02], [-0.72, 7.02, 32.66], [0.77, 1.43, 31.26], [-2.19, 7.79, 30.94], [2.25, 0.84, 30.58], [-0.71, 8.53, 29.05], [0.75, 1.64, 28.93], [-2.21, 7.95, 28.63], [0.77, 8.45, 39.55], [5.21, 1.4, 39.16], [2.25, 7.78, 39.14], [2.25, 6.65, 37.51], [0.77, 8.53, 37.17], [0.77, 6.05, 36.83], [5.21, 0.45, 35.44], [2.25, 6.81, 35.09], [0.77, 8.76, 34.75], [0.77, 7.6, 33.35], [5.21, 0.65, 33.01], [2.25, 7.01, 32.65], [3.72, 1.44, 31.26], [0.75, 7.8, 30.93], [5.2, 0.81, 30.61], [2.24, 8.6, 29.01], [3.73, 1.61, 28.93], [0.78, 7.95, 28.5]], "largest_force_eV_per_A": 0.064}, "notes_on_the_results": {"warnings": ["LaOS's bare levels, and so the dipole, are those of its partly filled plane, and may be far from a real surface's. So may the line-up, where the crystals hardly bond.", "The joined cell has rearranged, moving an atom of S in LaOS by 2.1 Å, and another search could end elsewhere.", "The crystals have begun to react or mix, and the values include that. These atoms have lost at least half of their shortest bonds to their own crystal, and are bonded to the other: 1 S of LaOS (from S to B).", "Alone, the slab of LaOS has rearranged, moving an atom of S by 1.2 Å, much as in the joined cell. Its bare levels are that slab's, and the work is measured against it."]}, "run_times": ["structure search with the learned potential PET-MAD and D3 (126 atoms): 154 s on 16 vCPUs (Intel Xeon).", "r²SCAN+rVV10 potentials and edges of a bulk crystal in our DFT code (12 atoms): 8 s on 16 vCPUs (AMD EPYC).", "HSE06 band edges of a bulk crystal in our DFT code (12 atoms): 12 s on 16 vCPUs (AMD EPYC).", "r²SCAN+rVV10 relaxation of a slab in our DFT code, 3 runs (54 to 126 atoms): 64 to 474 s each on 16 vCPUs (AMD EPYC, Intel Xeon).", "r²SCAN+rVV10 single point of a slab in our DFT code, 3 runs (54 to 126 atoms): 53 to 350 s each on 16 vCPUs (Intel Xeon)."]}